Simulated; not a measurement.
{"material": "P4₂/mnm GeO₂(110) on P6₃/mmc AgCoO₂(10-10)", "family": "junctions of semiconductors and insulators", "design": {"substrate": "AgCoO2", "film": "GeO2", "fit": 1}, "method": "One abrupt interface between two stoichiometric slabs in vacuum, at 0 K, with the film strained to the substrate. Indices are on the axes of each space group's standard setting. Each crystal was relaxed beforehand in r²SCAN+rVV10 in VASP. The learned potential PET-MAD ranked its faces and endings, and with D3 chose the arrangement, and but for magnetic metals and some other magnets set the film's thinning and inner displacements and each slab's far face, which DFT holds as they are. r²SCAN+rVV10 in our DFT code (PAW, 480 eV, dipole correction) relaxed up to 6 Å on each side of the interface, and the same atoms of each slab alone, for up to three pairs of endings. The values are those of the pair with the highest work of separation less the cost of its two cuts, which is the potential's less what the bare slabs gain in DFT. Band edges are those of the unstrained bulk crystals in HSE06, plus any spin–orbit shift from r²SCAN in VASP, lined up by the atoms' potentials in each slab's middle, and followed to the interface along any field there.", "check_against_measurements": {"summary": "The valence offsets were compared with published measurements on 103 pairs, whatever face was measured, and the conduction offsets on 40, many of them derived from measured gaps. They were 0.91 and 0.93 eV off (root mean square). Half of the valence offsets were within 0.38 eV, but 19 missed by over 1 eV, and the worst by 3.9 eV. Sorted afterwards, those with a face that is said to be made neutral by a partly filled plane, or with a warning of a field, did no better than predicting no change, and those with a gap of over 6 eV were about 1.2 eV off. The work and the dipole are unchecked. About a fifth of the library was added after this comparison: most of its magnets, ordered alloys and semimetals, every crystal of over 24 atoms, and those with Pr, Nd or a noble gas.", "properties": {"valence offset": {"bar": "missed, with a mean error in a change of 0.92 eV, against a bar of 0.35 and 1.76 for predicting no change", "least_change_taken_as_resolved": "0.95 eV"}, "conduction offset": {"bar": "missed, with a mean error in a change of 0.70 eV, against a bar of 0.35 and 1.42 for predicting no change", "least_change_taken_as_resolved": "0.95 eV"}}}, "warnings": ["Nothing tests how far the two crystals would react in time, or whether this interface could be grown. Other faces, endings or oxygen contents can give very different values."], "caution": "Some of these results are doubtful; see the notes after them.", "substrate": {"formula": "AgCoO2", "space_group": "P6_3/mmc", "lattice_lengths_A": [2.853, 2.853, 12.242], "face": "(10-10)", "cells_in_the_ending": 1, "outer_planes_before_relaxing": "AgO₂, Co₂ at 0.8 Å, AgO₂ at 1.6 Å, AgO₂ at 2.5 Å", "on_the_relaxed_bare_face": "each element's outermost atom lies at a depth of 0.0 Å for Ag, 0.1 Å for O and 0.9 Å for Co", "hse06_gap_eV": 2.8, "r2scan_rvv10_gap_without_spin_orbit_coupling_eV": 1.12, "spin_orbit_coupling_included": true, "bare_ionisation_energy_eV": 6.59, "bare_electron_affinity_eV": 3.8}, "film": {"formula": "GeO2", "space_group": "P4_2/mnm", "lattice_lengths_A": [4.4, 4.4, 2.875], "face": "(110)", "cells_in_the_ending": 1, "outer_planes_before_relaxing": "O, Ge₂O₂ at 1.2 Å, O at 2.4 Å", "on_the_relaxed_bare_face": "each element's outermost atom lies at a depth of 0.0 Å for O and 1.1 Å for Ge", "note": "The lattice lengths are the unstrained crystal's, and the bare levels the strained film's.", "hse06_gap_eV": 3.75, "r2scan_rvv10_gap_without_spin_orbit_coupling_eV": 2.51, "spin_orbit_coupling_included": true, "bare_ionisation_energy_eV": 9.47, "bare_electron_affinity_eV": 5.72}, "fit": "2 cells of GeO₂(110) on 1 of AgCoO₂(10-10), with [001] along [1-210], in 34.9 Å² and 144 atoms; the film is strained by −0.8% and −1.6% in the plane and +0.5% along its normal", "values": {"valence_offset_eV": -2.41, "conduction_offset_eV": -1.45, "work_of_separation_J_per_m2": 0.48, "shortest_distance_across_A": 2.54, "interface_dipole_eV": 0.47, "alignment": "staggered (type II), with the lower conduction edge in GeO₂ and the higher valence edge in AgCoO₂"}, "standard_errors": {"valence_offset_eV": 0.2, "conduction_offset_eV": 0.2, "interface_dipole_eV": 0.2}, "definitions": {"valence_offset_eV": "The film's valence edge less the substrate's.", "conduction_offset_eV": "The film's conduction edge less the substrate's.", "work_of_separation_J_per_m2": "The energy to part the interface into two relaxed slabs, with the film still strained.", "shortest_distance_across_A": "The shortest distance between an atom of the substrate and one of the film.", "interface_dipole_eV": "How far joining raises the film's levels against the substrate's, from where a common vacuum level puts them.", "standard_errors": "Rough allowances for tied endings, a field in a slab, charge in r²SCAN's bands or a semimetal's gap on the k-mesh. They aren't statistical, and leave out the method's own error."}, "search": ["the learned potential PET-MAD, with D3's dispersion, relaxed 32 placings, and has a work of separation of 0.61 J/m² for this one", "AgCoO₂ ends, before relaxing and in one cell of its face, in AgO₂, Co₂ at 0.8 Å, AgO₂ at 1.6 Å, AgO₂ at 2.5 Å", "GeO₂ ends, before relaxing and in one cell of its face, in O, Ge₂O₂ at 1.2 Å, O at 2.4 Å"], "other_endings": [], "bonding": "shortest distance across 2.54 Å (O–Ag, the film's atom first); contacts within 1.17 times their covalent radii and 0.7 Å of both atoms' shortest: none", "structure": {"cell_A": [[2.853, 0.0, 0.0], [0.0, 12.242, 0.0], [0.0, 0.0, 56.0]], "symbols": "Ag O O Co Co Ag O O Ag O O Co Co Ag O O Ag O O Co Co Ag O O Ag O O Co Co Ag O O Ag O O Co Co Ag O O Ag O O Co Co Ag O O Ag O O Co Co Ag O O Ag O O Co Co Ag O O Ag O O Co Co Ag O O O Ge Ge O O O O Ge Ge O O O O Ge Ge O O O O Ge Ge O O O O Ge Ge O O O O Ge Ge O O O O Ge Ge O O O O Ge Ge O O O O Ge Ge O O O O Ge Ge O O O O Ge Ge O O O O Ge Ge O O O", "substrate_atoms": 72, "positions_from_the_learned_potential_A": [[1.43, 3.07, 7.22], [1.42, 0.99, 7.3], [1.43, 5.14, 7.3], [2.85, 0.13, 8.09], [0.0, 6.0, 8.09], [1.43, 9.18, 8.81], [1.42, 11.29, 8.84], [1.43, 7.08, 8.84], [0.0, 3.06, 9.68], [2.85, 0.92, 9.75], [0.0, 5.2, 9.74], [1.42, 12.21, 10.53], [1.43, 6.15, 10.53], [0.0, 9.18, 11.32], [0.0, 11.28, 11.35], [0.0, 7.09, 11.35], [1.43, 3.06, 12.15], [1.43, 0.94, 12.17], [1.43, 5.18, 12.17], [0.0, 0.0, 12.99], [0.0, 6.12, 12.99], [1.43, 9.18, 13.82], [1.43, 11.28, 13.82], [1.43, 7.08, 13.82], [0.0, 3.06, 14.64], [0.0, 0.96, 14.64], [0.0, 5.16, 14.64], [1.43, 0.0, 15.46], [1.43, 6.12, 15.46], [2.85, 9.18, 16.29], [2.85, 11.28, 16.29], [2.85, 7.08, 16.29], [1.43, 3.06, 17.11], [1.43, 0.96, 17.11], [1.43, 5.16, 17.11], [0.0, 0.0, 17.93], [0.0, 6.12, 17.93], [1.43, 9.18, 18.76], [1.43, 11.28, 18.76], [1.43, 7.08, 18.76], [0.0, 3.06, 19.58], [0.0, 0.96, 19.58], [0.0, 5.16, 19.58], [1.43, 0.0, 20.4], [1.43, 6.12, 20.4], [2.85, 9.18, 21.23], [2.85, 11.28, 21.23], [2.85, 7.08, 21.23], [1.43, 3.06, 22.05], [1.43, 0.96, 22.05], [1.43, 5.16, 22.05], [0.0, 0.0, 22.87], [0.0, 6.12, 22.87], [1.43, 9.18, 23.72], [1.43, 11.3, 23.7], [1.43, 7.06, 23.7], [0.0, 3.06, 24.58], [0.0, 0.97, 24.51], [0.0, 5.15, 24.51], [1.43, 0.03, 25.33], [1.43, 6.08, 25.32], [0.0, 9.18, 26.21], [0.0, 11.32, 26.11], [2.85, 7.04, 26.1], [1.43, 3.06, 27.13], [1.43, 0.96, 27.01], [1.43, 5.16, 27.0], [0.0, 12.14, 27.74], [2.85, 6.22, 27.74], [1.43, 9.18, 28.61], [1.43, 11.29, 28.53], [1.43, 7.06, 28.53], [0.03, 6.06, 48.78], [0.03, 3.0, 47.37], [1.45, 6.06, 47.7], [1.45, 4.13, 47.68], [1.46, 1.86, 47.67], [0.03, 6.05, 46.33], [0.03, 3.0, 45.58], [0.03, 6.06, 44.45], [1.46, 3.0, 44.34], [1.46, 1.14, 44.4], [1.46, 4.85, 44.39], [0.03, 3.0, 43.18], [0.03, 6.06, 42.49], [0.03, 3.0, 41.27], [1.46, 6.06, 41.27], [1.46, 4.19, 41.27], [1.46, 1.81, 41.26], [0.03, 6.06, 40.05], [0.03, 3.0, 39.36], [0.03, 6.06, 38.14], [1.46, 3.0, 38.14], [1.46, 1.13, 38.14], [1.46, 4.87, 38.14], [0.03, 3.0, 36.92], [0.03, 6.06, 36.23], [0.03, 3.0, 34.96], [1.46, 6.06, 35.08], [1.46, 4.2, 34.99], [1.46, 1.8, 34.99], [0.03, 6.06, 33.83], [0.03, 3.0, 33.03], [0.03, 6.06, 32.04], [1.46, 3.0, 31.68], [1.45, 1.07, 31.69], [1.46, 4.93, 31.7], [0.03, 3.0, 30.57], [0.03, 12.18, 48.78], [0.03, 9.12, 47.37], [1.45, 12.18, 47.7], [1.45, 10.25, 47.68], [1.46, 7.98, 47.67], [0.03, 12.18, 46.33], [0.03, 9.12, 45.58], [0.03, 12.18, 44.45], [1.46, 9.12, 44.34], [1.46, 7.26, 44.4], [1.46, 10.98, 44.39], [0.03, 9.12, 43.18], [0.03, 12.18, 42.49], [0.03, 9.12, 41.27], [1.46, 12.18, 41.27], [1.46, 10.31, 41.27], [1.46, 7.93, 41.26], [0.03, 12.18, 40.05], [0.03, 9.12, 39.36], [0.03, 12.18, 38.14], [1.46, 9.12, 38.14], [1.46, 7.25, 38.14], [1.46, 10.99, 38.14], [0.03, 9.12, 36.92], [0.03, 12.18, 36.23], [0.03, 9.12, 35.01], [1.46, 12.19, 35.08], [1.45, 10.33, 35.01], [1.46, 7.92, 35.01], [0.03, 12.19, 33.83], [0.03, 9.12, 33.11], [0.03, 12.18, 32.04], [1.46, 9.12, 31.82], [1.46, 7.22, 31.78], [1.46, 11.03, 31.78], [0.03, 9.13, 30.68]], "relaxed_positions_A": [[1.43, 3.07, 7.22], [1.42, 0.99, 7.3], [1.43, 5.14, 7.3], [2.85, 0.13, 8.09], [0.0, 6.0, 8.09], [1.43, 9.18, 8.81], [1.42, 11.29, 8.84], [1.43, 7.08, 8.84], [0.0, 3.06, 9.68], [2.85, 0.92, 9.75], [0.0, 5.2, 9.74], [1.42, 12.21, 10.53], [1.43, 6.15, 10.53], [0.0, 9.18, 11.32], [0.0, 11.28, 11.35], [0.0, 7.09, 11.35], [1.43, 3.06, 12.15], [1.43, 0.94, 12.17], [1.43, 5.18, 12.17], [0.0, 0.0, 12.99], [0.0, 6.12, 12.99], [1.43, 9.18, 13.82], [1.43, 11.28, 13.82], [1.43, 7.08, 13.82], [0.0, 3.06, 14.64], [0.0, 0.96, 14.64], [0.0, 5.16, 14.64], [1.43, 0.0, 15.46], [1.43, 6.12, 15.46], [2.85, 9.18, 16.29], [2.85, 11.28, 16.29], [2.85, 7.08, 16.29], [1.43, 3.06, 17.11], [1.43, 0.96, 17.11], [1.43, 5.16, 17.11], [0.0, 0.0, 17.93], [0.0, 6.12, 17.93], [1.43, 9.18, 18.76], [1.43, 11.28, 18.76], [1.43, 7.08, 18.76], [0.0, 3.06, 19.58], [0.0, 0.96, 19.58], [0.0, 5.16, 19.58], [1.43, 0.0, 20.4], [1.43, 6.12, 20.4], [2.85, 9.18, 21.23], [2.85, 11.28, 21.23], [2.85, 7.08, 21.23], [1.43, 3.06, 22.05], [1.43, 0.96, 22.05], [1.43, 5.16, 22.05], [0.0, 0.0, 22.87], [0.0, 6.12, 22.87], [1.43, 9.18, 23.72], [1.43, 11.29, 23.7], [1.43, 7.07, 23.7], [0.0, 3.06, 24.55], [0.0, 0.97, 24.51], [0.0, 5.15, 24.51], [1.43, 0.03, 25.33], [1.43, 6.09, 25.33], [0.0, 9.18, 26.2], [0.0, 11.32, 26.13], [2.85, 7.04, 26.12], [1.43, 3.06, 27.08], [1.43, 0.97, 27.01], [1.43, 5.15, 27.0], [0.0, 12.17, 27.76], [2.85, 6.2, 27.75], [1.43, 9.18, 28.6], [1.43, 11.31, 28.56], [1.43, 7.06, 28.55], [0.03, 6.06, 48.79], [0.03, 3.0, 47.38], [1.45, 6.06, 47.71], [1.46, 4.13, 47.69], [1.46, 1.86, 47.68], [0.03, 6.05, 46.34], [0.03, 3.0, 45.59], [0.03, 6.06, 44.46], [1.46, 3.0, 44.35], [1.46, 1.14, 44.41], [1.46, 4.85, 44.4], [0.03, 3.0, 43.19], [0.03, 6.06, 42.5], [0.03, 3.0, 41.28], [1.46, 6.06, 41.28], [1.46, 4.19, 41.28], [1.46, 1.81, 41.27], [0.03, 6.06, 40.06], [0.03, 3.0, 39.37], [0.03, 6.06, 38.15], [1.46, 3.0, 38.15], [1.46, 1.13, 38.15], [1.46, 4.87, 38.15], [0.03, 3.0, 36.93], [0.03, 6.06, 36.24], [0.03, 3.0, 34.94], [1.46, 6.06, 35.07], [1.46, 4.2, 35.01], [1.46, 1.8, 35.01], [0.03, 6.05, 33.83], [0.03, 3.0, 33.05], [0.03, 6.07, 32.03], [1.46, 3.0, 31.67], [1.46, 1.08, 31.71], [1.46, 4.93, 31.71], [0.03, 3.0, 30.58], [0.03, 12.18, 48.79], [0.03, 9.12, 47.38], [1.45, 12.18, 47.71], [1.46, 10.25, 47.69], [1.46, 7.98, 47.68], [0.03, 12.18, 46.34], [0.03, 9.12, 45.59], [0.03, 12.18, 44.46], [1.46, 9.12, 44.35], [1.46, 7.26, 44.41], [1.46, 10.97, 44.4], [0.03, 9.12, 43.19], [0.03, 12.18, 42.5], [0.03, 9.12, 41.28], [1.46, 12.18, 41.28], [1.46, 10.31, 41.28], [1.46, 7.93, 41.27], [0.03, 12.18, 40.06], [0.03, 9.12, 39.37], [0.03, 12.18, 38.15], [1.46, 9.12, 38.15], [1.46, 7.25, 38.15], [1.46, 10.99, 38.15], [0.03, 9.12, 36.93], [0.03, 12.18, 36.24], [0.03, 9.12, 35.0], [1.46, 12.18, 35.07], [1.46, 10.33, 35.04], [1.46, 7.92, 35.04], [0.03, 12.19, 33.83], [0.03, 9.12, 33.14], [0.03, 12.18, 32.03], [1.45, 9.12, 31.82], [1.46, 7.22, 31.82], [1.45, 11.02, 31.82], [0.03, 9.12, 30.71]], "largest_force_eV_per_A": 0.055}, "notes_on_the_results": {"warnings": ["In r²SCAN's narrower gaps the two crystals' bands overlap, so charge that passes between them may make the offsets too small."]}, "run_times": ["structure search with the learned potential PET-MAD and D3 (144 atoms): 357 s on 16 vCPUs (AMD EPYC).", "r²SCAN+rVV10 potentials and edges of a bulk crystal in our DFT code, 2 runs (6 to 8 atoms): 4 s each on 16 vCPUs (AMD EPYC).", "HSE06 band edges of a bulk crystal in our DFT code, 2 runs (6 to 8 atoms): 5 to 9 s each on 16 vCPUs (AMD EPYC).", "r²SCAN+rVV10 relaxation of a slab in our DFT code, 3 runs (72 to 144 atoms): 71 to 388 s each on 16 vCPUs (AMD EPYC).", "r²SCAN+rVV10 single point of a slab in our DFT code, 3 runs (72 to 144 atoms): 30 to 176 s each on 16 vCPUs (AMD EPYC)."]}